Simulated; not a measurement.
{"reaction": "HfCp2Cl2 + C6H5OH → Hf(OC6H5)Cp2Cl + HCl", "site": "C6H5OH stands for a phenolic hydroxyl. The surface is an oxidised carbon mask, or a resist.", "what": "Exchange. It breaks Hf–Cl and H–O, and makes Hf–O and H–Cl.", "abbreviations": {"Cp": "cyclopentadienyl, C5H5"}, "about": "In area-selective deposition, unwanted growth often starts at a few sites or flaws of the surface that should stay bare. This is one first reaction at such a site, of a precursor, a fragment of one, an inhibitor, a co-reactant or a by-product. The second reactant is a small molecule that stands for one site of a surface, and its other groups only cap the bonds that would go on into the solid. It's free in the gas, so it lacks the solid's stiffness, crowding and neighbouring sites, and a cap that bends round and binds can set a value or a trend. Each molecule is taken as a monomer, though some dimerise, as many of Al's do. The entropies and rates are those of two free molecules, so they don't give a chance of sticking to a surface. The reaction was listed by rule, so the same pair may react faster in another way, and its molecules may never have been made. A complex may be held by a cap, and needn't be the lowest. Formulas show which atoms were joined at the start, and no multiple bonds.", "method": {"program": "PySCF 2.15.1, in Gaussian basis sets with density fitting. Elements beyond Kr have scalar-relativistic core potentials, and lighter ones no relativity.", "search": "The learned potential OrbMol-v2 searched each molecule's shapes, conformers and spins. It sought the path from random guesses with the bonds half made, and by drawing the free molecules together, and followed each saddle down on both sides. Isomers of one complex are taken to interconvert freely.", "structures": "The lowest few forms of each molecule and the lowest path's saddles were relaxed in ωB97X-D3(BJ), in def2-TZVP with def2-SVP on C and H. So were that path's intermediates, and the reactants' complex and the deepest one where the potential binds them by over 34 kJ/mol, in one whole spin. That functional also gave the harmonic vibrations (by finite differences), the dipoles, the Mayer bond orders and the Hirshfeld charges, whose free atoms are spherical, spin-restricted Hartree–Fock ones.", "energies": "Single points on those structures in def2-TZVPD, with no counterpoise correction. ωB97M-V is the main method, and each molecule has the spin that is lowest in it. Open shells are unrestricted, and so is a singlet saddle, pair's complex or molecule with a partly filled d shell, where ωB97X-D3(BJ) finds that lower. Those states were tested for stability only in that functional, from which the others start. The d⁰ molecules of Cr, Ru and Os were tested too, unless a doubt says otherwise, but are taken as open shells only where all four functionals prefer that by 8 kJ/mol or more, since exact exchange favours it. Other singlet molecules are restricted and untested. r²SCAN has no exact exchange, and usually puts barriers too low. Spin–orbit coupling is left out, but for the levels of free O, OH and halogen atoms, which are from separate first-order PBE0 runs in our DFT code.", "thermal_terms": "Ideal gases at 1 bar, of rigid rotors with unscaled harmonic vibrations, each in one conformer. The entropy of modes under about 100 cm⁻¹ is damped by Grimme's formula. All the methods share these terms.", "rates": "Transition-state theory from the free reactants over each saddle, with Eckart's tunnelling. That is in series with their meeting, as hard spheres 5 Å across, and with the products' parting, by detailed balance with such a meeting (or for a single product, with its falling apart at kT/h). They're forward rates, in the limit of high pressure, with any complex in a steady state. An error of 10 kJ/mol changes one eightfold at 300 °C. The shared entropies' error can be tenfold too, and isn't in the spread."}, "known_errors": ["Against measurements on small molecules, ωB97M-V missed three of our five marks. Its reaction enthalpies are off by 7 kJ/mol on average (8%) in 27 cases with no transition metal, which passed, and by 20 (24%) in 14 with one, which missed. Its 16 rates of abstraction are off threefold on average, which passed. Its 12 other rates are off twentyfold, and their changes between like cases by 106%, which missed. The worst are its only two of transition metals: Ti(NMe2)4 with NH3 is ten million times too slow, for no known reason, and Fe(CO)4 with H2, which changes spin, 20,000 times too fast. Its 20 activation energies are off by 7 kJ/mol (42%), which missed. In that order CCSD(T), which lacks that Ti case, is off by 6%, 16%, elevenfold, eightfold and 21%. Four more cases have no calculated rate. Nearly all the rates are of silanes and germanes, and none is of Mo, W, Ru, Rh or Ir, nor of an exchange between centres, a silylation, an addition to an oxo or a transfer of O.", "In 47 random cases with a rate, most of them small, a separate search from other random starts gave one over ten times higher in 1 (2%), by 300,000 times, and over ten times lower in 2.", "DFT refines only the potential's lowest saddle for a stage, unless that fails. ", "No site's model was checked against a measurement on a surface. So a small difference between two sites may be chance."], "molecules": {"HfCp2Cl2": {"spin": "singlet", "reacting_bonds": ["Hf–Cl 2.41 Å, order 1.03"], "charges_e": ["Hf +0.51"], "dipole_D": 4.73, "symmetry_number": 2}, "C6H5OH": {"spin": "singlet", "reacting_bonds": ["H–O 0.96 Å, order 0.96"], "dipole_D": 1.35, "symmetry_number": 1}, "Hf(OC6H5)Cp2Cl": {"spin": "singlet", "reacting_bonds": ["Hf–O 1.98 Å, order 0.95"], "charges_e": ["Hf +0.57"], "dipole_D": 3.82, "symmetry_number": 1}, "HCl": {"spin": "singlet", "reacting_bonds": ["H–Cl 1.28 Å, order 0.99"], "dipole_D": 1.26, "symmetry_number": 1}}, "reaction_enthalpy_at_298_K_kJ_mol": {"ωB97M-V": 17.5, "PW6B95-D3(BJ)": 21.2, "PBE0-D3(BJ)": 23.6, "r²SCAN-D4": 18.3, "range": "6.1 kJ/mol, 30% of their mean size", "signs": "agree"}, "of_which_zero_point_kJ_mol": -12.8, "reaction_entropy_at_298_K_J_mol_K": -35.0, "ωB97M-V_reaction_free_energy_at_1_bar_kJ_mol": {"100 °C": 31.5, "200 °C": 36.2, "300 °C": 41.0, "400 °C": 45.8}, "paths": [{"whole_spin": "singlet", "tries": 200, "path": "The lowest found. A lower one may exist.", "stages": [{"imaginary_mode_cm-1": "79i", "enthalpy_over_the_free_reactants_at_298_K_kJ_mol": {"ωB97M-V": 15.0, "PW6B95-D3(BJ)": 17.8, "PBE0-D3(BJ)": 18.4, "r²SCAN-D4": 17.5, "range": "3.4 kJ/mol, 20% of their mean size", "signs": "agree"}, "of_which_zero_point_kJ_mol": -0.6, "entropy_at_298_K_J_mol_K": -203.2, "parting": ["Hf–Cl 3.38 Å, order 0.38", "H–O 1.07 Å, order 0.64"], "forming": ["Hf–O 2.20 Å, order 0.49", "H–Cl 1.72 Å, order 0.36"], "charge_on_the_first_reactants_atoms_e": -0.04, "structure_Å": "Hf 0.00 0.00 0.00; C -1.19 -0.61 -2.09; H -2.07 -1.25 -2.06; C -1.20 0.80 -2.05; H -2.08 1.43 -1.92; C 0.14 1.26 -2.15; H 0.47 2.29 -2.11; C 0.98 0.12 -2.28; H 2.06 0.12 -2.35; C 0.16 -1.04 -2.22; H 0.53 -2.06 -2.27; C -0.49 -0.71 2.34; H -0.42 0.05 3.12; C 0.55 -1.53 1.88; H 1.59 -1.53 2.22; C 0.05 -2.33 0.82; H 0.63 -3.05 0.24; C -1.32 -2.01 0.65; H -2.01 -2.47 -0.06; C -1.66 -1.00 1.58; H -2.62 -0.51 1.69; Cl -1.12 1.99 0.79; Cl 3.02 -1.49 -0.28; O 1.93 0.89 0.58; H 2.54 0.04 0.35; C 2.51 2.07 0.12; C 2.03 3.29 0.58; H 1.20 3.30 1.30; C 2.60 4.47 0.12; H 2.22 5.43 0.48; C 3.66 4.43 -0.79; H 4.11 5.36 -1.15; C 4.15 3.20 -1.23; H 4.99 3.16 -1.93; C 3.58 2.01 -0.78; H 3.97 1.04 -1.10"}], "lowest_complexes_found": [{"what": "the reactants' complex", "enthalpy_over_the_free_reactants_at_298_K_kJ_mol": {"ωB97M-V": -37.4, "PW6B95-D3(BJ)": -36.1, "PBE0-D3(BJ)": -35.3, "r²SCAN-D4": -32.1, "range": "5.3 kJ/mol, 15% of their mean size", "signs": "agree"}, "entropy_at_298_K_J_mol_K": -177.9, "parting": ["Hf–Cl 2.44 Å, order 0.91", "H–O 0.97 Å, order 0.94"], "forming": ["Hf–O 4.68 Å, order 0.00", "H–Cl 2.40 Å, order 0.06"], "charge_on_the_first_reactants_atoms_e": 0.03}]}], "rates": {"°C": [100, 200, 300, 400], "log10_rate_constant_cm3_per_molecule_and_s": {"ωB97M-V": [-19.2, -18.7, -18.4, -18.1], "PW6B95-D3(BJ)": [-19.6, -19.0, -18.6, -18.3], "PBE0-D3(BJ)": [-19.7, -19.1, -18.7, -18.4], "r²SCAN-D4": [-19.6, -19.0, -18.6, -18.3], "range": [0.5, 0.4, 0.3, 0.3]}, "ωB97M-V_log10_chance_per_collision": [-9.6, -9.2, -8.9, -8.7], "ωB97M-V_limited_at_300_°C_by": "a saddle", "ωB97M-V_tunnelling_factor_at_the_highest_saddle": [1.0, 1.0, 1.0, 1.0]}, "run_times": ["search over shapes, conformers and spins, with the learned potential OrbMol-v2, 3 runs (2 to 23 atoms): 10 to 182 s each on 4 vCPUs (AMD EPYC).", "ωB97X-D3(BJ) relaxations and vibrations, and single points in four functionals, in PySCF, 2 runs (23 to 34 atoms): 2,091 to 10,934 s each on 16 vCPUs (AMD EPYC).", "ωB97X-D3(BJ) relaxations and vibrations, and single points in four functionals, in PySCF, 2 runs (2 to 13 atoms): 8 to 454 s each on 4 vCPUs (AMD EPYC, Intel Xeon).", "search over shapes, conformers and spins, with the learned potential OrbMol-v2 (34 atoms): 277 s on 16 vCPUs (AMD EPYC).", "search for a reaction's path, with the learned potential OrbMol-v2, 2 runs (36 atoms): 2,065 to 3,517 s each on 16 vCPUs (AMD EPYC).", "ωB97X-D3(BJ) saddle search and vibrations, and single points in four functionals, in PySCF (36 atoms): 6,733 s on 32 vCPUs (AMD EPYC).", "ωB97X-D3(BJ) relaxation of a complex, its vibrations, and single points in four functionals, in PySCF (36 atoms): 9,187 s on 32 vCPUs (Intel Xeon)."]}